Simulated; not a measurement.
{"title": "Al (adatom) + Sb (top layer) → Al (top layer) + Sb (adatom), on Si(001)-2×1, with its top layer of Sb", "sort": "incorporation of an adatom", "process": "epitaxy on Si from the vapour, or its doping, pretreatment or contamination", "equation": "Al (adatom) + Sb (top layer) → Al (top layer) + Sb (adatom)", "surface": "Si(001)-2×1, with its top layer of Sb: rows of dimers, eight to a cell. It is clean.", "series": [{"series": "incorporation of an adatom, as the dopant changes (crystal: Si; face: (001)-2×1; cover: none; top layers: with its top layer of Sb)", "what_changes": "the dopant", "here": "Al"}, {"series": "incorporation of an adatom, as the top layers change (dopant: Al; crystal: Si; face: (001)-2×1; cover: none)", "what_changes": "the top layers", "here": "with its top layer of Sb"}], "method": {"slab": "The slab has 7 atomic layers, and was built at the bulk's r²SCAN+rVV10 lattice constants. Its lowest two layers are held, as is the underside's ending of H. The top's reconstruction and cover were chosen, and weren't tested against others. For this record DFT relaxed all but the 64 held atoms of the slab's 145 (AlSi₉₆Sb₁₆H₃₂), in a periodic cell of 15.37 by 15.37 Å at 90° (2.36 nm²) that is 25 Å high. Any DFT that went into making the slab beforehand, as for its lattice constants, was done in our DFT code, another plane-wave PAW code.", "dft": "Plane-wave PAW DFT in VASP 6.6.1, with a cutoff of 500 eV, the single k-point (0.25, 0.25), Gaussian smearing of 0.02 eV and a dipole correction. The PAW datasets are VASP's Al, H_GW, Sb_GW and Si, whose projectors are applied in real space on slabs. Structures were converged on r²SCAN+rVV10's own forces, to 0.03 eV/Å unless a doubt says otherwise, by our optimiser, in which a learned potential only chooses the next point. Each energy is then a single point from a fresh start, with its total moment held at a whole number. Where a closed shell on a slab had orbitals that polarise easily, or a narrow gap, a start with opposed moments was tried too, and a triplet if that won, if the gap was narrow or, in r²SCAN+rVV10, if one atom had filled and empty levels close together. A molecule with a small gap was tried at other total moments. Other methods began from r²SCAN+rVV10's moments, and on a slab kept an open shell's total. The lowest state is given, and that search can miss a lower one. The values in HSE06-D3(BJ), rev-vdW-DF2 and RPBE are such single points on r²SCAN+rVV10's structures, and not those methods' own minima or saddles. RPBE has no dispersion term, so can put a state that dispersion binds, as it does a large adsorbed molecule, far too high. The values on a finer k-mesh are single points on the same structures. Short launches in RPBE start each run, seed its spins, and print the charges of r²SCAN+rVV10's orbitals, which they then hold still. Their energies and forces, of which VASP can warn, aren't used.", "search": "Where a state's sites or forms were searched, that was done with the potential PET-MAD (PET-MAD-S 1.6, learned from r²SCAN without spin), with D3(BJ) added. DFT relaxed the lowest few, and its lowest is given, passing over any that were seen to have split or swapped atoms. A lower form may exist. Further starts, with the atom inside an opened dimer, were built by rule."}, "known_errors": ["This sort of energy hasn't been checked against measurements. These checks, and any counts of repeated searches, are from calculations in our DFT code, another code. On our DFT code's structures for 81 cases, VASP's barriers and energies differed from that code's by a mean 0.016 eV in r²SCAN+rVV10 (1.4% of their mean size), by 0.009 eV or less in HSE06-D3(BJ) and RPBE (under 1%), and by 0.031 eV in rev-vdW-DF2 (3%). In the 38 quickest of 64 cases that were repeated whole, r²SCAN+rVV10's values differed by a median 0.013 eV (1%). But three of those searches ended with another path or site, and had values up to fourfold, or 1.5 eV, apart.", "In our DFT code, a finer k-mesh moved barriers and reaction energies by under 0.01 eV on average (under 1%), and by 0.17 eV at most.", "Energies are electronic ones, extrapolated to no smearing, with no zero-point, thermal or entropy terms and no spin–orbit coupling. They hold for this slab and coverage, and the slab's size wasn't varied for this case."], "values": [{"quantity": "incorporation energy", "definition": "The change in energy as an adatom of Al and one Sb atom of the top layer swap roles, which is negative where that is favoured. Each adatom is in the lowest place that was found near the site, other than those in which it enters the lattice, which can be lower, and apart from any that only this narrow cell allows. No path between the two was calculated.", "eV": {"r²SCAN+rVV10": 0.03, "HSE06-D3(BJ)": 0.13, "rev-vdW-DF2": 0.15, "RPBE": -0.03, "r²SCAN+rVV10 on a finer k-mesh": 0.02}, "agreement": "The slab's 3 methods with dispersion agree on the sign, and span 0.12 eV."}], "notes": ["HSE06-D3(BJ)'s exact exchange is on VASP's coarser grid (PRECFOCK = Fast). "], "states": {"about": "All of these are r²SCAN+rVV10's, unless a key names another method. An atom's number is its place in the cell, and a bonded neighbour is any atom within about 1.3 times the sum of the covalent radii, which at a saddle can be a mere contact. An atom's moment is that within its Voronoi cell. A slab's gap and edges are those of the whole thin slab at its k-points, surface states and underside included, so they aren't the material's own. Those points omit Γ, so they can overstate even the slab's gap, and serve only to compare states. The dipole is the whole cell's, and is positive where its positive end is on top. Bader's charges are left out where their basins were doubtful, and on a slab with covalent bonds between like atoms, where their signs can mislead. Hirshfeld's are on another scale, and are usually several times smaller. ", "each": [{"state": "Al as an adatom", "formula": "AlSi₉₆Sb₁₆H₃₂", "forms_relaxed_by_dft": 7, "bonded_neighbours_Å": {"Al145": "Sb12 2.65, Sb11 2.65, Sb15 3.31, Sb16 3.31", "Sb11": "Si23 2.58, Si27 2.60, Al145 2.65"}, "hirshfeld_charges_e": {"Al145": 0.15, "Sb11": -0.02}, "moments_muB": {"cell": 1.0, "Al145": 0.46}, "gap_eV": {"r²SCAN+rVV10": 0.78, "HSE06-D3(BJ)": 0.93}, "band_edges_from_the_vacuum_eV": {"r²SCAN+rVV10": {"highest_filled": -4.75, "lowest_empty": -3.97}, "HSE06-D3(BJ)": {"highest_filled": -4.81, "lowest_empty": -3.89}}, "dipole_e_Å": -0.07, "positions_Å": "Sb11 7.21 7.67 15.42; Sb12 12.01 7.67 15.42; Sb15 8.14 11.51 15.47; Sb16 11.08 11.51 15.47; Si23 7.73 5.77 13.76; Si27 7.70 9.60 13.75; Al145 9.61 8.60 16.06"}, {"state": "Al in the top layer, and the Sb atom that it displaced as an adatom nearby", "formula": "AlSi₉₆Sb₁₆H₃₂", "forms_relaxed_by_dft": 9, "bonded_neighbours_Å": {"Sb145": "Al11 2.60, Sb12 2.87", "Al11": "Si27 2.39, Si23 2.39, Sb145 2.60"}, "hirshfeld_charges_e": {"Sb145": 0.01, "Al11": 0.13}, "moments_muB": {"cell": 1.0, "Sb145": 0.82}, "gap_eV": {"r²SCAN+rVV10": 0.86, "HSE06-D3(BJ)": 1.25}, "band_edges_from_the_vacuum_eV": {"r²SCAN+rVV10": {"highest_filled": -5.35, "lowest_empty": -4.5}, "HSE06-D3(BJ)": {"highest_filled": -5.53, "lowest_empty": -4.28}}, "dipole_e_Å": -0.11, "positions_Å": "Al11 8.22 7.69 15.03; Sb12 11.89 7.69 15.39; Si23 7.73 5.72 13.76; Si27 7.74 9.66 13.76; Sb145 9.67 7.69 17.20"}]}, "run_times": ["relaxations with the learned potential PET-MAD and D3(BJ), 2 runs (145 atoms): 455 to 982 s each on 8 vCPUs (AMD EPYC).", "r²SCAN+rVV10 relaxation in VASP, with the learned potential PET-MAD choosing the steps, 16 runs (145 atoms): 1,862 to 7,343 s each on 32 vCPUs (AMD EPYC, Intel Xeon).", "r²SCAN+rVV10 single point in VASP, after a rough start in RPBE, 18 runs (145 atoms): 1,041 to 11,452 s each on 32 vCPUs (AMD EPYC, Intel Xeon).", "rev-vdW-DF2 single point in VASP, after a rough start in RPBE, 2 runs (145 atoms): 1,228 to 1,357 s each on 16 vCPUs (AMD EPYC).", "RPBE single point in VASP, after a rough start in RPBE, 2 runs (145 atoms): 588 to 765 s each on 16 vCPUs (AMD EPYC, Intel Xeon).", "HSE06-D3(BJ) single point in VASP, after a rough start in RPBE, 2 runs (145 atoms): 4,137 to 5,997 s each on 32 vCPUs (AMD EPYC).", "a run of VASP that needed more memory, 2 runs (145 atoms): 6,629 to 7,216 s each on 32 vCPUs (AMD EPYC, Intel Xeon)."]}